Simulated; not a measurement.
{"material": "P6₃/mmc Mg(10-10) on F-43m BeSe(110)", "family": "metals on semiconductors and insulators", "design": {"substrate": "BeSe", "film": "Mg", "fit": 1}, "method": "One abrupt interface between two stoichiometric slabs in vacuum, at 0 K, with the film strained to the substrate. Indices are on the axes of each space group's standard setting. Each crystal was relaxed beforehand in r²SCAN+rVV10 in VASP. The learned potential PET-MAD ranked its faces and endings, and with D3 chose the arrangement, and but for magnetic metals and some other magnets set the film's thinning and inner displacements and each slab's far face, which DFT holds as they are. r²SCAN+rVV10 in our DFT code (PAW, 480 eV, dipole correction) relaxed up to 6 Å on each side of the interface, and the same atoms of each slab alone, for up to three pairs of endings. The values are those of the pair with the highest work of separation less the cost of its two cuts, which is the potential's less what the bare slabs gain in DFT. Band edges are those of the unstrained bulk crystals in HSE06, plus any spin–orbit shift from r²SCAN in VASP, lined up by the atoms' potentials in each slab's middle, and followed to the interface along any field there.", "check_against_measurements": {"summary": "The barriers were compared with published measurements on 249 pairs, whatever face was measured and with a pair's two barriers related by its measured gap, and were 0.45 eV off for electrons and 0.53 for holes (root mean square), with the largest misses on wide gaps. Their differences between two substrates under one metal beat predicting none, though for electrons only narrowly without the gaps of over 5 eV, but those between two metals on one substrate didn't: they were 0.44 eV off against 0.38, though 70% of those measured at 0.2 eV or more had the right sign. The works were compared with those of 62 pairs, mostly from liquid drops on ceramics or glass and then raised by 28% (the median by which the solid metals' calculated surface energies exceed their liquids' measured surface tensions), and were 0.76 J/m² too high on average, most of all on nitrides, SiC and diamond, and their differences were worse than predicting none (1.04 against 0.54 J/m²). The dipole is unchecked. Where two metals' barriers were calculated to differ by 0.65 eV or more, the measured difference was typically a third of that, so a ranking of metals is the calculation's, and may not hold in real contacts. The 25 electron barriers that were calculated at 0.6 eV or less, with 1.5 eV or more for holes, were 0.5 eV too low on average. About a fifth of the library was added after this comparison: most of its magnets, ordered alloys and semimetals, every crystal of over 24 atoms, and those with Pr, Nd or a noble gas. Eleven electron barriers with those metals, seven of them Cr's, were then 0.77 eV off, or 0.43 without Cr on BN, which was 2.2 eV too low. Three more were stopped unfinished.", "properties": {"electron barrier": {"bar": "missed, with an error in a change of substrate of 0.63 eV, against a bar of 0.40 and 1.31 for predicting no change", "least_change_taken_as_resolved": "0.65 eV"}, "hole barrier": {"bar": "missed, with an error in a change of substrate of 0.80 eV, against a bar of 0.40 and 1.71 for predicting no change", "least_change_taken_as_resolved": "0.8 eV"}}, "failed": {"a barrier's change between two metals on one substrate": "an error of 0.44 eV, against a bar of 0.40 and 0.38 for predicting no change", "work of separation": "an error in a change of 1.04 J/m², against a bar of 0.45 and 0.54 for predicting no change"}}, "known_limit": "Against measurements of liquid metals on crystals with a gap, this method's works of separation did worse than predicting no change. They are those of ideal, clean faces, and can be many times the measured ones, above all on diamond, SiC and nitrides. Our DFT code often warns that a k-mesh, which is shifted off Γ, lacks the crystal's symmetry. For 107 bulk crystals with that warning, the HSE06 gaps were within 0.1 eV of VASP's. Its effect on the slabs is untested.", "warnings": ["Nothing tests how far the two crystals would react in time, or whether this interface could be grown. Other faces, endings or oxygen contents can give very different values."], "substrate": {"formula": "BeSe", "space_group": "F-43m", "lattice_lengths_A": [5.156, 5.156, 5.156], "face": "(110)", "cells_in_the_ending": 1, "outer_planes_before_relaxing": "BeSe, BeSe at 1.8 Å", "on_the_relaxed_bare_face": "each element's outermost atom lies at a depth of 0.0 Å for Se and 0.5 Å for Be", "hse06_gap_eV": 3.34, "r2scan_rvv10_gap_without_spin_orbit_coupling_eV": 3.06, "spin_orbit_coupling_included": true, "bare_ionisation_energy_eV": 6.39, "bare_electron_affinity_eV": 3.05}, "film": {"formula": "Mg", "space_group": "P6_3/mmc", "lattice_lengths_A": [3.142, 3.142, 5.236], "face": "(10-10)", "cells_in_the_ending": 1, "outer_planes_before_relaxing": "Mg, Mg at 0.9 Å, Mg at 2.7 Å", "note": "The lattice lengths are the unstrained crystal's, and the bare levels the strained film's.", "bare_work_function_eV": 3.65}, "fit": "7 cells of Mg(10-10) on 6 of BeSe(110), with [0001] along [001], in 112.8 Å² and 190 atoms; the film is strained by −0.5% and −1.6% in the plane and +0.7% along its normal", "values": {"electron_barrier_eV": 1.26, "hole_barrier_eV": 2.08, "work_of_separation_J_per_m2": 0.65, "shortest_distance_across_A": 2.61, "interface_dipole_eV": -0.66}, "standard_errors": {}, "definitions": {"electron_barrier_eV": "The substrate's conduction edge less the Fermi level.", "hole_barrier_eV": "The Fermi level less the substrate's valence edge.", "work_of_separation_J_per_m2": "The energy to part the interface into two relaxed slabs, with the film still strained.", "shortest_distance_across_A": "The shortest distance between an atom of the substrate and one of the film.", "interface_dipole_eV": "How far joining raises the film's levels against the substrate's, from where a common vacuum level puts them."}, "search": ["the learned potential PET-MAD, with D3's dispersion, relaxed 32 placings, and has a work of separation of 0.68 J/m² for this one", "BeSe ends, before relaxing and in one cell of its face, in BeSe, BeSe at 1.8 Å", "Mg ends, before relaxing and in one cell of its face, in Mg, Mg at 0.9 Å, Mg at 2.7 Å"], "other_endings": [], "bonding": "shortest distance across 2.61 Å (Mg–Se, the film's atom first); contacts within 1.17 times their covalent radii and 0.7 Å of both atoms' shortest: Mg–Se 8.9 per nm² at 2.61–3.04 Å", "structure": {"cell_A": [[0.0, 5.156, 0.0], [-21.873, 0.0, 0.0], [0.0, 0.0, 43.2]], "symbols": "Be Se Be Se Be Se Be Se Be Se Be Se Be Se Be Se Be Se Be Se Be Se Be Se Be Se Be Se Be Se Be Se Be Se Be Se Be Se Be Se Be Se Be Se Be Se Be Se Be Se Be Se Be Se Be Se Be Se Be Se Be Se Be Se Be Se Be Se Be Se Be Se Be Se Be Se Be Se Be Se Be Se Be Se Be Se Be Se Be Se Be Se Be Se Be Se Be Se Be Se Be Se Be Se Be Se Be Se Be Se Be Se Be Se Be Se Be Se Be Se Mg Mg Mg Mg Mg Mg Mg Mg Mg Mg Mg Mg Mg Mg Mg Mg Mg Mg Mg Mg Mg Mg Mg Mg Mg Mg Mg Mg Mg Mg Mg Mg Mg Mg Mg Mg Mg Mg Mg Mg Mg Mg Mg Mg Mg Mg Mg Mg Mg Mg Mg Mg Mg Mg Mg Mg Mg Mg Mg Mg Mg Mg Mg Mg Mg Mg Mg Mg Mg Mg", "substrate_atoms": 120, "positions_from_the_learned_potential_A": [[-16.4, 2.21, 7.11], [-18.23, 1.21, 6.56], [-18.22, 0.01, 8.44], [-16.4, 3.87, 8.5], [-16.4, 2.57, 10.33], [-18.23, 1.28, 10.31], [-18.23, 0.0, 12.13], [-16.4, 3.87, 12.13], [-16.4, 2.58, 13.95], [-18.23, 1.29, 13.95], [-18.23, 0.0, 15.78], [-16.4, 3.87, 15.78], [-16.4, 2.58, 17.6], [-18.23, 1.29, 17.6], [-18.22, 0.0, 19.4], [-16.4, 3.87, 19.41], [-16.38, 2.55, 21.16], [-18.21, 1.3, 21.26], [-18.18, 0.03, 23.1], [-16.37, 3.81, 23.0], [-12.76, 2.21, 7.11], [-14.58, 1.21, 6.56], [-14.58, 0.01, 8.44], [-12.76, 3.87, 8.5], [-12.76, 2.57, 10.33], [-14.58, 1.28, 10.31], [-14.58, 0.0, 12.13], [-12.76, 3.87, 12.13], [-12.76, 2.58, 13.95], [-14.58, 1.29, 13.95], [-14.58, 0.0, 15.78], [-12.76, 3.87, 15.78], [-12.76, 2.58, 17.6], [-14.58, 1.29, 17.6], [-14.58, 5.14, 19.39], [-12.76, 3.86, 19.41], [-12.76, 2.52, 21.15], [-14.58, 1.25, 21.26], [-14.56, 0.01, 23.15], [-12.76, 3.77, 22.99], [-9.11, 2.21, 7.11], [-10.93, 1.21, 6.56], [-10.93, 0.01, 8.44], [-9.11, 3.87, 8.5], [-9.11, 2.57, 10.33], [-10.94, 1.28, 10.31], [-10.94, 0.0, 12.13], [-9.11, 3.87, 12.13], [-9.11, 2.58, 13.95], [-10.94, 1.29, 13.95], [-10.94, 0.0, 15.78], [-9.11, 3.87, 15.78], [-9.11, 2.58, 17.6], [-10.94, 1.29, 17.6], [-10.94, 5.14, 19.39], [-9.12, 3.87, 19.41], [-9.14, 2.55, 21.16], [-10.95, 1.25, 21.26], [-10.97, 0.01, 23.15], [-9.15, 3.81, 23.0], [-5.47, 2.21, 7.11], [-7.29, 1.21, 6.56], [-7.29, 0.01, 8.44], [-5.47, 3.87, 8.5], [-5.47, 2.57, 10.33], [-7.29, 1.28, 10.31], [-7.29, 0.0, 12.13], [-5.47, 3.87, 12.13], [-5.47, 2.58, 13.95], [-7.29, 1.29, 13.95], [-7.29, 0.0, 15.78], [-5.47, 3.87, 15.78], [-5.47, 2.58, 17.6], [-7.29, 1.29, 17.6], [-7.3, 0.0, 19.4], [-5.48, 3.89, 19.4], [-5.49, 2.6, 21.19], [-7.31, 1.3, 21.26], [-7.34, 0.03, 23.1], [-5.49, 3.91, 23.0], [-1.82, 2.21, 7.11], [-3.64, 1.21, 6.56], [-3.64, 0.01, 8.44], [-1.82, 3.87, 8.5], [-1.82, 2.57, 10.33], [-3.64, 1.28, 10.31], [-3.65, 0.0, 12.13], [-1.82, 3.87, 12.13], [-1.82, 2.58, 13.95], [-3.65, 1.29, 13.95], [-3.65, 0.0, 15.78], [-1.82, 3.87, 15.78], [-1.82, 2.58, 17.6], [-3.65, 1.29, 17.6], [-3.65, 0.02, 19.41], [-1.82, 3.9, 19.4], [-1.82, 2.62, 21.18], [-3.65, 1.35, 21.23], [-3.66, 0.09, 23.06], [-1.83, 3.94, 22.98], [-20.05, 2.21, 7.11], [-21.87, 1.21, 6.56], [-21.87, 0.01, 8.44], [-20.05, 3.87, 8.5], [-20.05, 2.57, 10.33], [-21.87, 1.28, 10.31], [-21.87, 0.0, 12.13], [-20.05, 3.87, 12.13], [-20.05, 2.58, 13.95], [-21.87, 1.29, 13.95], [0.0, 0.0, 15.78], [-20.05, 3.87, 15.78], [-20.05, 2.58, 17.6], [-21.87, 1.29, 17.6], [-21.87, 0.02, 19.41], [-20.04, 3.89, 19.41], [-20.03, 2.6, 21.19], [-21.87, 1.35, 21.24], [-21.87, 0.09, 23.06], [-20.04, 3.9, 23.0], [-15.88, 5.1, 36.64], [-14.32, 2.52, 35.84], [-14.32, 5.1, 33.93], [-12.76, 2.53, 33.05], [-15.88, 5.1, 31.2], [-14.32, 2.53, 30.29], [-14.3, 5.09, 28.43], [-12.76, 2.5, 27.47], [-15.88, 4.99, 25.64], [-14.36, 2.3, 24.77], [-19.01, 5.1, 36.64], [-17.45, 2.52, 35.84], [-17.44, 5.1, 33.93], [-15.88, 2.53, 33.05], [-19.0, 5.1, 31.2], [-17.44, 2.53, 30.29], [-17.4, 5.09, 28.46], [-15.88, 2.49, 27.5], [-19.0, 4.96, 25.78], [-17.52, 2.23, 24.85], [-0.26, 5.1, 36.64], [-20.57, 2.52, 35.84], [-20.57, 5.1, 33.93], [-19.01, 2.53, 33.05], [-0.25, 5.1, 31.2], [-20.57, 2.53, 30.29], [-20.54, 5.1, 28.49], [-19.01, 2.48, 27.56], [-0.25, 4.95, 25.86], [-20.62, 2.19, 24.9], [-3.38, 5.1, 36.64], [-1.82, 2.52, 35.84], [-1.82, 5.1, 33.93], [-0.26, 2.53, 33.05], [-3.38, 5.1, 31.2], [-1.82, 2.53, 30.29], [-1.82, 5.1, 28.5], [-0.27, 2.49, 27.6], [-3.38, 4.96, 25.86], [-1.82, 2.15, 24.87], [-6.51, 5.1, 36.64], [-4.95, 2.52, 35.84], [-4.95, 5.1, 33.93], [-3.38, 2.53, 33.05], [-6.5, 5.1, 31.2], [-4.94, 2.53, 30.29], [-4.97, 5.1, 28.49], [-3.37, 2.49, 27.6], [-6.51, 4.96, 25.78], [-4.89, 2.2, 24.9], [-9.63, 5.1, 36.64], [-8.07, 2.52, 35.84], [-8.07, 5.1, 33.93], [-6.51, 2.53, 33.05], [-9.63, 5.1, 31.2], [-8.07, 2.53, 30.29], [-8.11, 5.09, 28.46], [-6.49, 2.49, 27.56], [-9.63, 4.99, 25.64], [-7.99, 2.23, 24.85], [-12.76, 5.1, 36.64], [-11.2, 2.52, 35.84], [-11.19, 5.1, 33.93], [-9.63, 2.53, 33.05], [-12.75, 5.1, 31.2], [-11.19, 2.53, 30.29], [-11.21, 5.09, 28.43], [-9.63, 2.49, 27.5], [-12.76, 5.02, 25.56], [-11.16, 2.3, 24.77]], "relaxed_positions_A": [[-16.4, 2.21, 7.11], [-18.23, 1.21, 6.56], [-18.22, 0.01, 8.44], [-16.4, 3.87, 8.5], [-16.4, 2.57, 10.33], [-18.23, 1.28, 10.31], [-18.23, 0.0, 12.13], [-16.4, 3.87, 12.13], [-16.4, 2.58, 13.95], [-18.23, 1.29, 13.95], [-18.23, 0.0, 15.78], [-16.4, 3.87, 15.78], [-16.4, 2.58, 17.6], [-18.23, 1.29, 17.6], [-18.22, -0.0, 19.43], [-16.4, 3.86, 19.4], [-16.39, 2.54, 21.18], [-18.22, 1.28, 21.27], [-18.19, 0.02, 23.13], [-16.39, 3.82, 22.99], [-12.76, 2.21, 7.11], [-14.58, 1.21, 6.56], [-14.58, 0.01, 8.44], [-12.76, 3.87, 8.5], [-12.76, 2.57, 10.33], [-14.58, 1.28, 10.31], [-14.58, 0.0, 12.13], [-12.76, 3.87, 12.13], [-12.76, 2.58, 13.95], [-14.58, 1.29, 13.95], [-14.58, 0.0, 15.78], [-12.76, 3.87, 15.78], [-12.76, 2.58, 17.6], [-14.58, 1.29, 17.6], [-14.58, 5.13, 19.42], [-12.76, 3.85, 19.4], [-12.76, 2.5, 21.16], [-14.58, 1.23, 21.28], [-14.56, -0.02, 23.18], [-12.76, 3.77, 22.98], [-9.11, 2.21, 7.11], [-10.93, 1.21, 6.56], [-10.93, 0.01, 8.44], [-9.11, 3.87, 8.5], [-9.11, 2.57, 10.33], [-10.94, 1.28, 10.31], [-10.94, 0.0, 12.13], [-9.11, 3.87, 12.13], [-9.11, 2.58, 13.95], [-10.94, 1.29, 13.95], [-10.94, 0.0, 15.78], [-9.11, 3.87, 15.78], [-9.11, 2.58, 17.6], [-10.94, 1.29, 17.6], [-10.94, 5.13, 19.42], [-9.12, 3.86, 19.4], [-9.13, 2.54, 21.18], [-10.94, 1.23, 21.28], [-10.96, -0.02, 23.18], [-9.13, 3.82, 22.99], [-5.47, 2.21, 7.11], [-7.29, 1.21, 6.56], [-7.29, 0.01, 8.44], [-5.47, 3.87, 8.5], [-5.47, 2.57, 10.33], [-7.29, 1.28, 10.31], [-7.29, 0.0, 12.13], [-5.47, 3.87, 12.13], [-5.47, 2.58, 13.95], [-7.29, 1.29, 13.95], [-7.29, 0.0, 15.78], [-5.47, 3.87, 15.78], [-5.47, 2.58, 17.6], [-7.29, 1.29, 17.6], [-7.3, -0.0, 19.43], [-5.47, 3.88, 19.4], [-5.49, 2.59, 21.2], [-7.3, 1.28, 21.27], [-7.33, 0.02, 23.13], [-5.48, 3.9, 22.99], [-1.82, 2.21, 7.11], [-3.64, 1.21, 6.56], [-3.64, 0.01, 8.44], [-1.82, 3.87, 8.5], [-1.82, 2.57, 10.33], [-3.64, 1.28, 10.31], [-3.65, 0.0, 12.13], [-1.82, 3.87, 12.13], [-1.82, 2.58, 13.95], [-3.65, 1.29, 13.95], [-3.65, 0.0, 15.78], [-1.82, 3.87, 15.78], [-1.82, 2.58, 17.6], [-3.65, 1.29, 17.6], [-3.65, 0.02, 19.43], [-1.82, 3.89, 19.39], [-1.82, 2.62, 21.2], [-3.65, 1.33, 21.25], [-3.66, 0.06, 23.09], [-1.82, 3.93, 22.99], [-20.05, 2.21, 7.11], [-21.87, 1.21, 6.56], [-21.87, 0.01, 8.44], [-20.05, 3.87, 8.5], [-20.05, 2.57, 10.33], [-21.87, 1.28, 10.31], [-21.87, 0.0, 12.13], [-20.05, 3.87, 12.13], [-20.05, 2.58, 13.95], [-21.87, 1.29, 13.95], [0.0, 0.0, 15.78], [-20.05, 3.87, 15.78], [-20.05, 2.58, 17.6], [-21.87, 1.29, 17.6], [-21.87, 0.02, 19.43], [-20.05, 3.88, 19.4], [-20.04, 2.59, 21.2], [-21.87, 1.33, 21.25], [-21.86, 0.06, 23.09], [-20.05, 3.9, 22.99], [-15.89, 5.15, 36.79], [-14.32, 2.57, 35.99], [-14.32, 5.15, 34.08], [-12.76, 2.58, 33.21], [-15.88, 5.15, 31.36], [-14.32, 2.58, 30.44], [-14.31, 5.12, 28.57], [-12.76, 2.52, 27.54], [-15.86, 5.01, 25.74], [-14.34, 2.31, 24.83], [-19.01, 5.15, 36.79], [-17.45, 2.57, 35.99], [-17.45, 5.15, 34.08], [-15.88, 2.58, 33.21], [-19.0, 5.15, 31.36], [-17.44, 2.58, 30.44], [-17.42, 5.12, 28.58], [-15.88, 2.52, 27.57], [-18.98, 4.98, 25.84], [-17.5, 2.25, 24.89], [-0.26, 5.15, 36.79], [-20.57, 2.57, 35.99], [-20.57, 5.15, 34.08], [-19.01, 2.58, 33.21], [-0.26, 5.15, 31.36], [-20.57, 2.58, 30.44], [-20.55, 5.13, 28.59], [-19.01, 2.52, 27.63], [-0.24, 4.96, 25.9], [-20.62, 2.21, 24.92], [-3.39, 5.15, 36.79], [-1.82, 2.57, 35.99], [-1.82, 5.15, 34.08], [-0.26, 2.58, 33.21], [-3.38, 5.15, 31.36], [-1.82, 2.58, 30.44], [-1.82, 5.13, 28.6], [-0.26, 2.53, 27.67], [-3.39, 4.96, 25.9], [-1.82, 2.18, 24.93], [-6.51, 5.15, 36.79], [-4.95, 2.57, 35.99], [-4.95, 5.15, 34.08], [-3.38, 2.58, 33.21], [-6.51, 5.15, 31.36], [-4.94, 2.58, 30.44], [-4.97, 5.13, 28.59], [-3.38, 2.53, 27.67], [-6.53, 4.98, 25.84], [-4.89, 2.21, 24.92], [-9.64, 5.15, 36.79], [-8.07, 2.57, 35.99], [-8.07, 5.15, 34.08], [-6.51, 2.58, 33.21], [-9.63, 5.15, 31.36], [-8.07, 2.58, 30.44], [-8.09, 5.12, 28.58], [-6.5, 2.52, 27.63], [-9.65, 5.01, 25.74], [-8.01, 2.25, 24.89], [-12.76, 5.15, 36.79], [-11.2, 2.57, 35.99], [-11.2, 5.15, 34.08], [-9.63, 2.58, 33.21], [-12.76, 5.15, 31.36], [-11.19, 2.58, 30.44], [-11.21, 5.12, 28.57], [-9.63, 2.52, 27.57], [-12.76, 5.02, 25.68], [-11.17, 2.31, 24.83]], "largest_force_eV_per_A": 0.013}, "run_times": ["structure search with the learned potential PET-MAD and D3 (190 atoms): 332 s on 16 vCPUs (AMD EPYC).", "r²SCAN+rVV10 potentials and edges of a bulk crystal in our DFT code (2 atoms): 5 s on 16 vCPUs (Intel Xeon).", "HSE06 band edges of a bulk crystal in our DFT code (2 atoms): 9 s on 16 vCPUs (AMD EPYC).", "r²SCAN+rVV10 relaxation of a slab in our DFT code, 3 runs (70 to 190 atoms): 229 to 1,038 s each on 16 vCPUs (Intel Xeon).", "r²SCAN+rVV10 single point of a slab in our DFT code, 3 runs (70 to 190 atoms): 60 to 461 s each on 16 vCPUs (Intel Xeon)."]}